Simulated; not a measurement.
{"formula": "Ca2La3Sb3O14", "space_group": "R-3m", "property": "effective masses", "method": {"name": "r²SCAN without spin–orbit coupling or phonons, as the bare bands' conductivity masses, averaged over each edge's carriers at 300 K", "program": "The DFT code and BoltzTraP2 26.3.1", "known_error": "We have no test on bands as narrow as its holes', whose masses depend strongly on the functional, and whose real carriers often hop as small polarons, while in our tests the electrons' masses of 12 semiconductors were 8% off HSE06's."}, "notes": ["A carrier's mass is the harmonic mean over directions.", "The distance to the next band is the least at one k-point, among the states within 0.1 eV of the edge.", "Spin–orbit coupling on its heavy atoms can change the masses markedly.", "The remaining notes are on the crystal's structure and ground state.", "The gap in r²SCAN is typically 20 to 30% too narrow, by our tests."], "values": {"electron_mass_mₑ": 0.45, "electron_masses_by_direction_mₑ": {"in the ab plane": 0.42, "along c": 0.53}, "electron_density_of_states_mass_mₑ": 0.44, "effective_density_of_conduction_states_at_300_K_per_cm3": 7.4e+18, "conduction_bottom_at": "Γ", "distance_to_the_next_conduction_band_eV": 2.25, "hole_mass_mₑ": 3.7, "hole_masses_by_direction_mₑ": {"in the ab plane": 3.0, "along c": 7.4}, "hole_density_of_states_mass_mₑ": 6.7, "effective_density_of_valence_states_at_300_K_per_cm3": 4.4e+20, "valence_top_at": "Γ", "distance_to_the_next_valence_band_eV": 0.0}, "structure": {"cell": {"a": 7.602, "c": 18.312}, "sites": [["Ca", "3a", 0, 0, 0], ["Ca", "3b", 0, 0, 0.5], ["La", "9d", 0.5, 0, 0.5], ["Sb", "9e", 0.5, 0, 0], ["O", "6c", 0, 0, 0.1214], ["O", "18h", 0.1328, 0.8672, 0.6814], ["O", "18h", 0.1532, 0.8468, 0.4393]], "relaxed_in": "r²SCAN", "starting_structure": "a guess, made by putting other elements into another crystal's structure, and relaxing or resizing it with learned potentials"}, "ground_state": {"method": "r²SCAN", "program": "dft", "energy_above_hull_meV_per_atom": 0, "magnetic_order": "none"}, "notes_on_the_results": {"notes": ["Two bands meet at the valence top."]}, "run_times": {"this_property": ["r²SCAN single point with band energies, 5 runs (22 atoms, 3×3×3 k-mesh): from 9 s (bands at 32 k-points) to 27 s (bands at 261 k-points) on 16 vCPUs (AMD EPYC), summing to 94 s.", "BoltzTraP2, band interpolation and Boltzmann transport (22 atoms, 11 bands, 448 irreducible k-points): 5 s on 4 vCPUs (AMD EPYC).", "Together these used 25 vCPU-minutes."]}}